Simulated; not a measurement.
{"series": "Guests at the Σ5 (001) twist boundary of Al (fcc)", "what_changes": "the guest", "about": "These values are gathered from the members' own records, and the series may have further members that aren't given here. A pair of members is compared in the methods that have both. The methods disagree on it if two put it in opposite orders, each by more than any stated margin, and it's otherwise too close to tell if one is within that margin. Signs are counted likewise. A percentage is null where the mean size is within the margin. Agreement between methods doesn't show that they're right.", "quantities": [{"quantity": "segregation energy, in eV: the guest's lowest form at the boundary less its lowest in the bulk, so negative where it's bound", "methods_and_checks": ["r²SCAN relaxations, from a learned potential's search, with the other methods as single points on those structures, scaled to their own lattices. They're at 0 K, with one guest in a small periodic cell. In our tests on 14 cases in metals, twice the area moved the lowest segregation energy by 0.04 eV on average (6% of the mean size, and at most 0.20 eV), and the change in the work of separation by 0.05 eV on average (5% of the mean size, and at most 0.39 eV). Harder searches on other potentials found a form over 0.05 eV lower, in the bulk or at the boundary, in none of 40 random cases, and on the faces in 1 of 40. This sort missed its lab check, of segregation energies in metals. Differences between guests' enthalpies in one metal were off by 0.43 eV, or 139% of their measured size. The median of three of our higher-energy boundaries stood for a polycrystal. Ours is the lowest site's energy at 0 K, while a measurement is made hot, and averages over many sites."], "members": [{"member": "O", "r²SCAN": -0.19, "PBEsol": -0.15, "RPBE": -0.15}, {"member": "Si", "r²SCAN": -0.28, "PBEsol": -0.2, "RPBE": -0.2}, {"member": "Ti", "note": "In our tests transition metals in aluminium still felt their images in cells of this size, so the values may be off by about 0.1 eV, which can be all of a weak binding.", "r²SCAN": -0.26, "PBEsol": -0.23, "RPBE": -0.22}, {"member": "Cu", "r²SCAN": -0.28, "PBEsol": -0.29, "RPBE": -0.22}], "agreement": {"margin": 0.05, "all methods": {"on_each_member's_sign": {"agree": 4, "disagree": 0}, "on_each_pair's_order": {"agree": 2, "disagree": 0, "too_close_to_tell": 4}}, "PBEsol against r²SCAN": {"on_each_member's_sign": {"agree": 4, "disagree": 0}, "on_each_pair's_order": {"agree": 2, "disagree": 0, "too_close_to_tell": 4}, "mean_difference": 0.035, "mean_absolute_difference_as_percent_of_the_mean_size": 15.8, "mean_absolute_difference_in_changes_between_members_as_percent_of_their_mean_size": null}, "RPBE against r²SCAN": {"on_each_member's_sign": {"agree": 4, "disagree": 0}, "on_each_pair's_order": {"agree": 2, "disagree": 0, "too_close_to_tell": 4}, "mean_difference": 0.055, "mean_absolute_difference_as_percent_of_the_mean_size": 21.8, "mean_absolute_difference_in_changes_between_members_as_percent_of_their_mean_size": null}}}, {"quantity": "change in the ideal work of separation, in eV for each guest, when the boundary is parted into two free faces, with the guest in its lowest form on or just under either face", "methods_and_checks": ["r²SCAN relaxations, from a learned potential's search, with the other methods as single points on those structures, scaled to their own lattices. They're at 0 K, with one guest in a small periodic cell. In our tests on 14 cases in metals, twice the area moved the lowest segregation energy by 0.04 eV on average (6% of the mean size, and at most 0.20 eV), and the change in the work of separation by 0.05 eV on average (5% of the mean size, and at most 0.39 eV). Harder searches on other potentials found a form over 0.05 eV lower, in the bulk or at the boundary, in none of 40 random cases, and on the faces in 1 of 40. This sort passed its lab check, of the sign of a guest's effect on cohesion in metals. Most of those measurements are loose, and the size of the change is unchecked."], "members": [{"member": "O", "r²SCAN": 0.08, "PBEsol": 0.04, "RPBE": -0.14}, {"member": "Si", "r²SCAN": -0.09, "PBEsol": 0.03, "RPBE": -0.11}, {"member": "Ti", "note": "In our tests transition metals in aluminium still felt their images in cells of this size, so the values may be off by about 0.1 eV, which can be all of a weak binding.", "r²SCAN": 0.27, "PBEsol": 0.25, "RPBE": 0.24}, {"member": "Cu", "r²SCAN": 0.31, "PBEsol": 0.28, "RPBE": 0.21}], "agreement": {"margin": 0.05, "all methods": {"on_each_member's_sign": {"agree": 2, "disagree": 1, "too_close_to_tell": 1}, "on_each_pair's_order": {"agree": 4, "disagree": 0, "too_close_to_tell": 2}}, "PBEsol against r²SCAN": {"on_each_member's_sign": {"agree": 2, "disagree": 0, "too_close_to_tell": 2}, "on_each_pair's_order": {"agree": 4, "disagree": 0, "too_close_to_tell": 2}, "mean_difference": 0.0075, "mean_absolute_difference_as_percent_of_the_mean_size": 28.0, "mean_absolute_difference_in_changes_between_members_as_percent_of_their_mean_size": 35.3}, "RPBE against r²SCAN": {"on_each_member's_sign": {"agree": 3, "disagree": 1}, "on_each_pair's_order": {"agree": 4, "disagree": 0, "too_close_to_tell": 2}, "mean_difference": -0.0925, "mean_absolute_difference_as_percent_of_the_mean_size": 49.3, "mean_absolute_difference_in_changes_between_members_as_percent_of_their_mean_size": 48.2}}}]}